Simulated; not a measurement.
{"formula": "Ta4CuGe", "space_group": "I422", "property": "plasma frequency and Fermi velocity", "method": {"name": "r²SCAN", "program": "The DFT code and BoltzTraP2 26.3.1", "known_error": "In our tests on 28 metals, its plasma frequencies missed the measured ones by 13% in the median and were mostly too high, most of all in the magnets Fe and FeSn, at 1.7 and 2.6 times the measured."}, "notes": ["BoltzTraP2 interpolated the bands from 196 irreducible k-points. The sums over the Fermi surface are at 300 K, without spin–orbit coupling. The plasma frequency is Drude's, unscreened. All electrons are taken to have one mean free path λ, which isn't calculated. Correlations that make electrons heavier are left out."], "structure": {"cell": {"a": 6.235, "c": 5.023}, "sites": [["Ta", "8j", 0.1574, 0.6574, 0.25], ["Cu", "2a", 0, 0, 0], ["Ge", "2b", 0, 0, 0.5]], "relaxed_in": "r²SCAN", "starting_structure": "a guess, made by putting other elements into another crystal's structure, and relaxing or resizing it with learned potentials"}, "values": {"plasma_frequency_eV": 3.51, "rms_fermi_velocity_1e5_m_per_s": 3.87, "resistivity_times_mean_free_path_1e-16_ohm_m2": 16.3, "lowest_plasma_frequency_eV": 2.8, "highest_plasma_frequency_eV": 4.61, "resistivity_times_mean_free_path_along_best_axis_1e-16_ohm_m2": 9.28, "resistivity_times_mean_free_path_along_worst_axis_1e-16_ohm_m2": 26.3}, "ground_state": {"method": "r²SCAN", "program": "dft", "energy_above_hull_meV_per_atom": 0, "magnetic_order": "none"}, "notes_on_the_results": {"notes": ["The plasma frequency is 2.80 eV in the ab plane and 4.61 along c, with a root mean square of 3.51. On their own k-mesh, these sums have 0.51 states per eV and atom at the Fermi level.", "The resistivity times λ is 26.3 × 10⁻¹⁶ Ω m² in the ab plane and 9.28 along c, with a harmonic mean of 16.3."]}, "run_times": {"this_property": ["r²SCAN single point with band energies, 3 runs (6 atoms, 8×8×8 k-mesh): from 15 s (bands at 75 k-points) to 38 s (bands at 320 k-points) on 4 vCPUs (AMD EPYC), summing to 73 s.", "BoltzTraP2, band interpolation and Boltzmann transport, 2 runs (6 atoms, 4 bands): 2 s (75 irreducible k-points) and 2 s (196 irreducible k-points) on 4 vCPUs (AMD EPYC).", "Together these used 5.1 vCPU-minutes."]}}